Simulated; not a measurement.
{"material": "Pnnm Pd₂B(101) on P6₃mc ZnO(11-20)", "family": "metals on semiconductors and insulators", "design": {"substrate": "ZnO", "film": "Pd2B", "fit": 1}, "method": "One abrupt interface between two stoichiometric slabs in vacuum, at 0 K, with the film strained to the substrate. Indices are on the axes of each space group's standard setting. Each crystal was relaxed beforehand in r²SCAN+rVV10 in VASP. The learned potential PET-MAD ranked its faces and endings, and with D3 chose the arrangement, and but for magnetic metals and some other magnets set the film's thinning and inner displacements and each slab's far face, which DFT holds as they are. r²SCAN+rVV10 in our DFT code (PAW, 480 eV, dipole correction) relaxed up to 6 Å on each side of the interface, and the same atoms of each slab alone, for up to three pairs of endings. The values are those of the pair with the highest work of separation less the cost of its two cuts, which is the potential's less what the bare slabs gain in DFT. Band edges are those of the unstrained bulk crystals in HSE06, plus any spin–orbit shift from r²SCAN in VASP, lined up by the atoms' potentials in each slab's middle, and followed to the interface along any field there.", "check_against_measurements": {"summary": "The barriers were compared with published measurements on 249 pairs, whatever face was measured and with a pair's two barriers related by its measured gap, and were 0.45 eV off for electrons and 0.53 for holes (root mean square), with the largest misses on wide gaps. Their differences between two substrates under one metal beat predicting none, though for electrons only narrowly without the gaps of over 5 eV, but those between two metals on one substrate didn't: they were 0.44 eV off against 0.38, though 70% of those measured at 0.2 eV or more had the right sign. The works were compared with those of 62 pairs, mostly from liquid drops on ceramics or glass and then raised by 28% (the median by which the solid metals' calculated surface energies exceed their liquids' measured surface tensions), and were 0.76 J/m² too high on average, most of all on nitrides, SiC and diamond, and their differences were worse than predicting none (1.04 against 0.54 J/m²). The dipole is unchecked. Where two metals' barriers were calculated to differ by 0.65 eV or more, the measured difference was typically a third of that, so a ranking of metals is the calculation's, and may not hold in real contacts. The 25 electron barriers that were calculated at 0.6 eV or less, with 1.5 eV or more for holes, were 0.5 eV too low on average. About a fifth of the library was added after this comparison: most of its magnets, ordered alloys and semimetals, every crystal of over 24 atoms, and those with Pr, Nd or a noble gas. Eleven electron barriers with those metals, seven of them Cr's, were then 0.77 eV off, or 0.43 without Cr on BN, which was 2.2 eV too low. Three more were stopped unfinished.", "properties": {"electron barrier": {"bar": "missed, with an error in a change of substrate of 0.63 eV, against a bar of 0.40 and 1.31 for predicting no change", "least_change_taken_as_resolved": "0.65 eV"}, "hole barrier": {"bar": "missed, with an error in a change of substrate of 0.80 eV, against a bar of 0.40 and 1.71 for predicting no change", "least_change_taken_as_resolved": "0.8 eV"}}, "failed": {"a barrier's change between two metals on one substrate": "an error of 0.44 eV, against a bar of 0.40 and 0.38 for predicting no change", "work of separation": "an error in a change of 1.04 J/m², against a bar of 0.45 and 0.54 for predicting no change"}}, "known_limit": "Against measurements of liquid metals on crystals with a gap, this method's works of separation did worse than predicting no change. They are those of ideal, clean faces, and can be many times the measured ones, above all on diamond, SiC and nitrides.", "warnings": ["Nothing tests how far the two crystals would react in time, or whether this interface could be grown. Other faces, endings or oxygen contents can give very different values."], "substrate": {"formula": "ZnO", "space_group": "P6_3mc", "lattice_lengths_A": [3.232, 3.232, 5.202], "face": "(11-20)", "cells_in_the_ending": 1, "outer_planes_before_relaxing": "Zn₂O₂, Zn₂O₂ at 1.6 Å", "on_the_relaxed_bare_face": "each element's outermost atom lies at a depth of 0.0 Å for O and 0.2 Å for Zn", "hse06_gap_eV": 2.52, "r2scan_rvv10_gap_without_spin_orbit_coupling_eV": 1.19, "spin_orbit_coupling_included": true, "bare_ionisation_energy_eV": 7.15, "bare_electron_affinity_eV": 4.62}, "film": {"formula": "Pd2B", "space_group": "Pnnm", "lattice_lengths_A": [4.702, 5.133, 3.137], "face": "(101)", "cells_in_the_ending": 1, "outer_planes_before_relaxing": "Pd₂, B₂ at 0.7 Å, Pd₂ at 1.3 Å, Pd₂ at 2.6 Å", "on_the_relaxed_bare_face": "each element's outermost atom lies at a depth of 0.0 Å for Pd and 0.4 Å for B", "note": "The lattice lengths are the unstrained crystal's, and the bare levels the strained film's.", "bare_work_function_eV": 5.17}, "fit": "1 cell of Pd₂B(101) on 1 of ZnO(11-20), with [010] along [0001], in 29.1 Å² and 86 atoms; the film is strained by +1.4% and −0.9% in the plane and −0.2% along its normal", "values": {"electron_barrier_eV": 0.55, "hole_barrier_eV": 1.97, "work_of_separation_J_per_m2": 1.45, "shortest_distance_across_A": 2.2, "interface_dipole_eV": -0.01}, "standard_errors": {}, "definitions": {"electron_barrier_eV": "The substrate's conduction edge less the Fermi level.", "hole_barrier_eV": "The Fermi level less the substrate's valence edge.", "work_of_separation_J_per_m2": "The energy to part the interface into two relaxed slabs, with the film still strained.", "shortest_distance_across_A": "The shortest distance between an atom of the substrate and one of the film.", "interface_dipole_eV": "How far joining raises the film's levels against the substrate's, from where a common vacuum level puts them."}, "search": ["the learned potential PET-MAD, with D3's dispersion, relaxed 32 placings, and has a work of separation of 1.48 J/m² for this one", "ZnO ends, before relaxing and in one cell of its face, in Zn₂O₂, Zn₂O₂ at 1.6 Å", "Pd₂B ends, before relaxing and in one cell of its face, in Pd₂, B₂ at 0.7 Å, Pd₂ at 1.3 Å, Pd₂ at 2.6 Å"], "other_endings": [], "bonding": "shortest distance across 2.20 Å (Pd–O, the film's atom first); contacts within 1.17 times their covalent radii and 0.7 Å of both atoms' shortest: Pd–O 6.9 per nm² at 2.20–2.22 Å, Pd–Zn 13.7 per nm² at 2.63–2.96 Å", "structure": {"cell_A": [[5.202, 0.0, 0.0], [0.0, 5.598, 0.0], [0.0, 0.0, 48.0]], "symbols": "Zn Zn O O Zn Zn O O Zn Zn O O Zn Zn O O Zn Zn O O Zn Zn O O Zn Zn O O Zn Zn O O Zn Zn O O Zn Zn O O Zn Zn O O Zn Zn O O Zn Zn O O Zn Zn O O Pd Pd B B Pd Pd Pd Pd B B Pd Pd Pd Pd B B Pd Pd Pd Pd B B Pd Pd Pd Pd B B Pd Pd", "substrate_atoms": 56, "positions_from_the_learned_potential_A": [[5.06, 0.71, 7.2], [2.47, 4.9, 7.2], [3.24, 0.98, 6.95], [0.64, 4.63, 6.95], [5.2, 3.69, 8.52], [2.6, 1.91, 8.52], [3.23, 3.76, 8.57], [0.63, 1.84, 8.57], [5.19, 0.92, 10.2], [2.59, 4.68, 10.2], [3.22, 0.95, 10.17], [0.62, 4.65, 10.17], [0.0, 3.73, 11.79], [2.6, 1.87, 11.79], [3.23, 3.73, 11.79], [0.63, 1.87, 11.79], [0.0, 0.93, 13.41], [2.6, 4.66, 13.41], [3.23, 0.93, 13.41], [0.63, 4.66, 13.41], [0.0, 3.73, 15.02], [2.6, 1.87, 15.02], [3.23, 3.73, 15.02], [0.63, 1.87, 15.02], [0.0, 0.93, 16.64], [2.6, 4.66, 16.64], [3.23, 0.93, 16.64], [0.63, 4.66, 16.64], [0.0, 3.73, 18.26], [2.6, 1.87, 18.26], [3.23, 3.73, 18.26], [0.63, 1.87, 18.26], [0.0, 0.93, 19.87], [2.6, 4.66, 19.87], [3.23, 0.93, 19.87], [0.63, 4.66, 19.87], [0.0, 3.73, 21.49], [2.6, 1.87, 21.49], [3.23, 3.73, 21.49], [0.63, 1.87, 21.49], [5.2, 0.92, 23.08], [2.59, 4.66, 23.09], [3.23, 0.92, 23.09], [0.62, 4.66, 23.12], [5.2, 3.73, 24.74], [2.59, 1.88, 24.67], [3.22, 3.73, 24.71], [0.63, 1.87, 24.69], [0.0, 0.92, 26.29], [2.58, 4.68, 26.3], [3.24, 0.93, 26.29], [0.62, 4.67, 26.38], [0.03, 3.8, 28.06], [2.63, 1.93, 27.8], [3.29, 3.75, 27.85], [0.66, 1.96, 27.77], [4.76, 1.76, 41.05], [3.69, 4.56, 41.05], [2.92, 0.84, 40.69], [0.32, 3.64, 40.69], [1.17, 5.4, 40.01], [2.07, 2.6, 40.01], [4.76, 3.5, 38.66], [3.69, 0.71, 38.66], [2.93, 2.56, 38.07], [0.32, 5.36, 38.07], [1.14, 1.56, 37.39], [2.11, 4.36, 37.39], [4.71, 5.26, 36.12], [3.74, 2.46, 36.11], [2.93, 4.29, 35.45], [0.32, 1.49, 35.45], [1.14, 3.31, 34.79], [2.11, 0.51, 34.79], [4.73, 1.41, 33.51], [3.74, 4.21, 33.52], [2.94, 0.42, 32.85], [0.32, 3.25, 32.85], [1.15, 5.07, 32.18], [2.13, 2.27, 32.26], [4.65, 3.23, 30.91], [3.79, 0.43, 30.88], [2.86, 2.22, 30.32], [0.36, 4.99, 30.21], [1.07, 1.27, 29.79], [2.16, 4.1, 29.71]], "relaxed_positions_A": [[5.06, 0.71, 7.2], [2.47, 4.9, 7.2], [3.24, 0.98, 6.95], [0.64, 4.63, 6.95], [5.2, 3.69, 8.52], [2.6, 1.91, 8.52], [3.23, 3.76, 8.57], [0.63, 1.84, 8.57], [5.19, 0.92, 10.2], [2.59, 4.68, 10.2], [3.22, 0.95, 10.17], [0.62, 4.65, 10.17], [0.0, 3.73, 11.79], [2.6, 1.87, 11.79], [3.23, 3.73, 11.79], [0.63, 1.87, 11.79], [0.0, 0.93, 13.41], [2.6, 4.66, 13.41], [3.23, 0.93, 13.41], [0.63, 4.66, 13.41], [0.0, 3.73, 15.02], [2.6, 1.87, 15.02], [3.23, 3.73, 15.02], [0.63, 1.87, 15.02], [0.0, 0.93, 16.64], [2.6, 4.66, 16.64], [3.23, 0.93, 16.64], [0.63, 4.66, 16.64], [0.0, 3.73, 18.26], [2.6, 1.87, 18.26], [3.23, 3.73, 18.26], [0.63, 1.87, 18.26], [0.0, 0.93, 19.87], [2.6, 4.66, 19.87], [3.23, 0.93, 19.87], [0.63, 4.66, 19.87], [0.0, 3.73, 21.49], [2.6, 1.87, 21.49], [3.23, 3.73, 21.49], [0.63, 1.87, 21.49], [5.2, 0.92, 23.09], [2.59, 4.66, 23.09], [3.23, 0.93, 23.09], [0.62, 4.66, 23.12], [5.2, 3.74, 24.76], [2.6, 1.89, 24.68], [3.23, 3.74, 24.71], [0.63, 1.88, 24.68], [0.01, 0.93, 26.29], [2.59, 4.69, 26.31], [3.25, 0.94, 26.29], [0.63, 4.68, 26.38], [0.04, 3.82, 28.08], [2.65, 1.95, 27.8], [3.31, 3.77, 27.85], [0.68, 1.99, 27.76], [4.76, 1.79, 41.05], [3.68, 4.59, 41.05], [2.92, 0.87, 40.69], [0.32, 3.66, 40.69], [1.17, 5.42, 40.01], [2.07, 2.62, 40.01], [4.76, 3.53, 38.66], [3.69, 0.74, 38.66], [2.93, 2.59, 38.07], [0.31, 5.39, 38.07], [1.14, 1.59, 37.39], [2.11, 4.39, 37.39], [4.71, 5.29, 36.12], [3.73, 2.49, 36.12], [2.92, 4.32, 35.45], [0.32, 1.52, 35.45], [1.13, 3.34, 34.79], [2.1, 0.54, 34.79], [4.71, 1.42, 33.51], [3.73, 4.22, 33.51], [2.93, 0.43, 32.85], [0.31, 3.25, 32.86], [1.13, 5.06, 32.18], [2.11, 2.26, 32.24], [4.65, 3.18, 30.91], [3.78, 0.38, 30.89], [2.87, 2.16, 30.29], [0.35, 4.95, 30.2], [1.08, 1.22, 29.79], [2.16, 4.05, 29.74]], "largest_force_eV_per_A": 0.024}, "run_times": ["structure search with the learned potential PET-MAD and D3 (86 atoms): 169 s on 16 vCPUs (AMD EPYC).", "r²SCAN+rVV10 potentials and edges of a bulk crystal in our DFT code (4 atoms): 4 s on 16 vCPUs (AMD EPYC).", "HSE06 band edges of a bulk crystal in our DFT code (4 atoms): 13 s on 16 vCPUs (Intel Xeon).", "r²SCAN+rVV10 relaxation of a slab in our DFT code, 3 runs (30 to 86 atoms): 48 to 266 s each on 16 vCPUs (AMD EPYC, Intel Xeon).", "r²SCAN+rVV10 single point of a slab in our DFT code, 3 runs (30 to 86 atoms): 30 to 157 s each on 16 vCPUs (AMD EPYC, Intel Xeon)."]}